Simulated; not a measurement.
{"material": "amorphous Ge₂₄Sb₁₇Si₁₄Se₂₂.₅Te₂₂.₅", "family": "chalcogenide glasses", "design": {"Ge": 24, "As": 0, "Sb": 17, "Si": 14, "Ga": 0, "chalcogens": {"Te": 50, "Se": 50}}, "nominal_atomic_percent": {"Ge": 24, "Sb": 17, "Si": 14, "Se": 22.5, "Te": 22.5}, "method": "One small cell of this glass, which a learned potential quenched from the melt. r²SCAN-D3 in the DFT code relaxed the atoms without spin, in a cell whose volume the potential had set, and HSE06 was run on the result. A gap lies between a cell's highest filled and lowest empty levels at Γ. The gap without tail states leaves about four orbitals per hundred atoms out of each band. The formation energy is from the elements' crystals, with no correction. The quench is many orders of magnitude faster than any real melt's, and the glass has no hydrogen or pores, so a deposited film may be denser or lighter. This composition may crystallise or unmix when it is really melted. In tests r²SCAN-D3 lowered the potential's resting cells by 20 to 75 meV/atom, so the potential's structures are approximate.", "check_against_measurements": "None of these values has been checked against measurements.", "atoms_in_the_cell": {"Ge": 19, "Sb": 14, "Se": 18, "Si": 11, "Te": 18}, "shows_crystalline_order": false, "formation_energy_ev_per_atom": -0.02, "r2scan_gap_ev": 0.488, "r2scan_gap_without_tail_states_ev": 1.079, "hse06_gap_ev": 0.658, "hse06_gap_without_tail_states_ev": 1.381, "relaxation": {"converged": true, "steps": 11, "energy_change_ev": -2.214, "largest_force_left_ev_per_angstrom": 0.063}, "structure_from_the_learned_potential": {"cubic_cell_side_angstrom": 13.553, "positions_angstrom": {"Ge": [[9.91, 11.394, 12.374], [4.745, 4.433, 13.245], [7.039, 9.947, 6.225], [7.395, 5.112, 6.19], [12.083, 2.318, 9.208], [9.567, 1.461, 2.195], [11.631, 12.945, 11.553], [8.072, 2.691, 5.914], [5.4, 13.042, 6.999], [11.824, 1.802, 1.262], [10.684, 1.65, 11.144], [12.165, 10.005, 4.073], [3.274, 10.176, 6.106], [5.165, 2.753, 11.455], [6.511, 5.144, 8.549], [13.52, 4.83, 7.386], [10.147, 2.396, 4.458], [7.966, 4.619, 10.53], [8.303, 7.719, 3.146]], "Sb": [[12.867, 0.196, 7.797], [10.36, 5.688, 9.968], [7.863, 2.034, 11.421], [4.604, 3.245, 8.864], [2.159, 1.09, 8.242], [12.097, 0.493, 4.895], [9.694, 6.594, 6.036], [1.884, 8.466, 9.989], [10.998, 9.923, 8.88], [4.13, 11.424, 3.782], [8.401, 11.244, 8.793], [6.893, 1.47, 8.15], [7.345, 2.232, 0.823], [4.84, 10.726, 8.226]], "Se": [[2.869, 11.819, 0.771], [3.538, 8.188, 1.572], [11.264, 4.426, 3.666], [3.513, 1.141, 12.107], [7.548, 5.196, 2.374], [3.199, 5.813, 11.961], [6.482, 12.09, 4.956], [4.742, 9.382, 11.758], [13.399, 7.361, 8.518], [0.411, 3.753, 9.566], [5.261, 7.167, 9.033], [6.332, 13.344, 0.834], [2.885, 7.801, 6.19], [9.001, 7.34, 8.423], [6.383, 2.157, 4.217], [3.341, 0.264, 6.085], [0.859, 10.696, 6.75], [3.192, 1.443, 2.237]], "Si": [[12.637, 11.847, 9.645], [6.277, 4.457, 4.097], [1.092, 10.775, 9.113], [4.954, 7.1, 11.291], [13.047, 3.28, 2.763], [3.322, 3.68, 1.68], [10.787, 11.56, 1.071], [5.199, 9.358, 2.616], [0.724, 8.306, 6.592], [3.165, 9.679, 13.412], [4.147, 0.235, 0.533]], "Te": [[3.833, 5.006, 3.791], [12.876, 13.014, 0.448], [12.969, 7.478, 4.659], [11.486, 9.222, 1.593], [10.622, 9.035, 11.501], [9.506, 0.001, 7.759], [7.323, 9.499, 1.32], [10.747, 3.977, 7.63], [9.6, 9.537, 5.194], [11.496, 3.446, 12.831], [0.995, 4.734, 1.322], [7.002, 6.165, 12.489], [0.845, 9.202, 12.478], [0.651, 2.348, 4.809], [9.401, 12.505, 2.924], [7.617, 12.106, 11.381], [2.959, 12.318, 9.842], [5.944, 7.943, 4.635]]}}, "structure_relaxed_by_dft": {"cubic_cell_side_angstrom": 13.553, "positions_angstrom": {"Ge": [[10.112, 11.414, 12.27], [4.876, 4.323, 13.296], [6.969, 9.788, 6.529], [7.326, 5.229, 6.081], [12.197, 2.164, 9.208], [9.349, 1.45, 2.089], [11.923, 12.955, 11.621], [7.967, 2.796, 5.734], [5.425, 13.023, 7.173], [11.717, 1.763, 1.421], [10.72, 1.508, 11.112], [12.243, 10.056, 4.062], [3.438, 10.115, 6.261], [5.187, 2.822, 11.158], [6.444, 5.114, 8.475], [0.327, 4.627, 7.538], [10.005, 2.352, 4.285], [8.046, 4.557, 10.347], [8.028, 7.455, 3.336]], "Sb": [[12.969, 0.101, 7.681], [10.457, 5.635, 9.796], [7.829, 1.935, 11.193], [4.482, 3.312, 8.593], [2.228, 0.895, 8.52], [11.901, 0.427, 4.365], [9.719, 6.87, 5.783], [1.925, 8.408, 9.967], [11.02, 9.881, 8.827], [4.169, 11.518, 3.896], [8.551, 11.354, 8.671], [6.991, 1.574, 8.013], [7.292, 2.268, 0.562], [5.012, 10.583, 8.332]], "Se": [[2.915, 11.875, 0.678], [3.34, 8.392, 1.721], [11.065, 4.447, 3.524], [3.301, 1.562, 12.102], [7.083, 5.356, 2.353], [3.422, 6.003, 12.181], [6.457, 11.988, 5.142], [4.903, 9.435, 11.844], [13.397, 7.4, 8.565], [0.496, 3.639, 9.774], [5.457, 7.28, 9.095], [6.211, 13.425, 0.666], [2.954, 7.728, 6.612], [9.144, 7.344, 8.346], [6.281, 2.21, 4.103], [3.302, 0.127, 6.269], [0.959, 10.643, 6.791], [3.106, 1.446, 2.203]], "Si": [[12.594, 11.873, 9.566], [5.947, 4.49, 4.166], [1.099, 10.784, 9.24], [5.192, 7.149, 11.367], [12.952, 3.353, 2.793], [3.121, 3.728, 1.615], [10.638, 11.483, 1.07], [5.156, 9.386, 2.739], [0.768, 8.28, 6.627], [3.194, 9.679, 13.384], [4.026, 0.39, 0.383]], "Te": [[3.467, 4.91, 3.856], [12.765, 12.999, 0.768], [13.236, 7.562, 4.551], [11.321, 9.17, 1.637], [10.777, 9.024, 11.525], [9.701, 13.542, 7.421], [7.324, 9.354, 1.502], [11.097, 3.976, 7.537], [9.98, 9.766, 5.505], [11.523, 3.326, 12.769], [0.758, 4.814, 1.292], [7.321, 6.12, 12.369], [0.854, 9.232, 12.482], [0.512, 2.281, 4.763], [9.189, 12.509, 2.851], [7.77, 11.962, 11.321], [2.729, 12.349, 10.299], [5.775, 7.949, 4.754]]}}, "run_times": ["a learned potential's quench at 0.5 K/ps in LAMMPS, 4 melts to a run, 4 runs (400 atoms): 4,286 to 5,919 s each on 4 vCPUs (AMD EPYC, Intel Xeon).", "a learned potential's quench of 6 small cells in LAMMPS (80 atoms): 245 s on 4 vCPUs (AMD EPYC).", "r²SCAN-D3 relaxation, 6 runs (78 to 82 atoms): 102 to 338 s each on 16 vCPUs (AMD EPYC, Intel Xeon).", "r²SCAN-D3 single point, 6 runs (78 to 82 atoms): 9 to 19 s each on 16 vCPUs (AMD EPYC, Intel Xeon).", "HSE06 single point, 6 runs (78 to 82 atoms): 27 to 67 s each on 16 vCPUs (AMD EPYC, Intel Xeon)."]}